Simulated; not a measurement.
{"material": "amorphous Si₈₂Ta₁₈ oxynitride with 11% N", "family": "silicate, aluminate and oxynitride glasses", "design": {"Al": 0, "Mg": 0, "Sr": 0, "La": 0, "Y": 0, "Sc": 0, "Ta": 18, "Ti": 0, "nitrogen": 11}, "nominal_atomic_percent": {"Si": 27.51, "Ta": 6.04, "O": 59.15, "N": 7.31}, "method": "One small cell of this glass, which a learned potential quenched from the melt. r²SCAN in the DFT code relaxed the atoms without spin, in a cell whose volume the potential had set, and HSE06 was run on the result. A gap lies between a cell's highest filled and lowest empty levels at Γ, so tail and defect states count. The formation energy is from the elements' crystals and O₂ and N₂ molecules, with no correction. The quench is many orders of magnitude faster than any real melt's, and the glass has no hydrogen or pores, so a deposited film may be denser or lighter. This composition may crystallise, unmix or lose nitrogen when it is really melted.", "check_against_measurements": "None of these values has been checked against measurements.", "atoms_in_the_cell": {"N": 5, "O": 47, "Si": 21, "Ta": 5}, "shows_crystalline_order": false, "formation_energy_ev_per_atom": -2.711, "r2scan_gap_ev": 2.998, "hse06_gap_ev": 3.997, "relaxation": {"converged": true, "steps": 8, "energy_change_ev": -0.133, "largest_force_left_ev_per_angstrom": 0.036}, "structure_from_the_learned_potential": {"cubic_cell_side_angstrom": 10.498, "positions_angstrom": {"N": [[6.418, 8.243, 9.025], [2.158, 3.462, 2.19], [0.605, 0.084, 0.87], [8.083, 7.101, 4.518], [2.118, 9.344, 4.132]], "O": [[5.382, 1.074, 1.684], [9.933, 9.631, 3.0], [1.227, 7.351, 9.041], [8.19, 7.824, 1.854], [3.263, 10.438, 2.24], [0.581, 4.147, 4.332], [7.466, 2.672, 2.12], [7.628, 0.208, 8.49], [5.431, 6.38, 7.3], [4.799, 10.002, 10.275], [7.931, 4.359, 0.211], [6.998, 2.602, 7.313], [0.873, 3.468, 7.018], [4.706, 1.711, 6.304], [1.545, 6.728, 4.938], [8.379, 5.232, 2.638], [10.012, 5.762, 10.115], [3.69, 8.14, 8.889], [3.624, 5.782, 2.474], [2.0, 5.719, 0.483], [8.307, 8.459, 7.264], [3.028, 5.192, 6.494], [6.521, 2.192, 10.279], [10.136, 5.879, 6.583], [4.121, 4.02, 0.612], [0.314, 7.815, 1.018], [4.949, 9.926, 7.476], [10.421, 8.677, 5.502], [9.379, 1.595, 7.08], [4.603, 6.516, 4.829], [9.348, 3.664, 8.646], [2.181, 8.491, 6.797], [9.963, 3.385, 1.935], [4.832, 3.434, 8.386], [5.379, 4.21, 5.913], [1.759, 9.957, 8.933], [4.414, 8.265, 2.925], [9.012, 8.908, 9.777], [7.948, 0.182, 1.139], [2.92, 1.214, 0.03], [5.764, 5.693, 9.803], [4.72, 10.123, 4.731], [6.975, 0.392, 6.007], [7.876, 5.898, 8.478], [0.677, 1.79, 9.102], [6.143, 6.377, 2.658], [0.679, 1.681, 3.538]], "Si": [[2.179, 8.492, 8.416], [4.101, 0.474, 0.874], [5.462, 2.98, 6.936], [4.687, 6.694, 3.219], [5.338, 0.22, 6.111], [3.714, 9.525, 3.606], [1.442, 0.658, 9.994], [6.375, 6.593, 8.603], [7.71, 6.689, 2.939], [6.913, 1.424, 1.199], [2.861, 4.733, 1.488], [1.504, 8.307, 5.331], [4.964, 9.127, 8.91], [0.762, 3.24, 2.948], [7.805, 1.186, 7.202], [8.467, 3.911, 1.76], [7.858, 9.104, 8.685], [0.801, 6.685, 10.476], [4.579, 5.611, 6.149], [8.835, 4.953, 9.426], [10.359, 2.601, 7.956]], "Ta": [[1.033, 0.033, 2.768], [5.574, 3.84, 10.049], [1.182, 5.014, 5.871], [9.33, 9.187, 1.164], [9.129, 7.41, 5.963]]}}, "structure_relaxed_by_dft": {"cubic_cell_side_angstrom": 10.498, "positions_angstrom": {"N": [[6.399, 8.249, 9.007], [2.146, 3.527, 2.135], [0.593, 0.068, 0.88], [8.101, 7.055, 4.567], [2.125, 9.316, 4.129]], "O": [[5.376, 1.082, 1.69], [9.928, 9.644, 3.025], [1.2, 7.361, 8.991], [8.204, 7.853, 1.916], [3.272, 10.417, 2.254], [0.585, 4.14, 4.285], [7.413, 2.714, 2.104], [7.596, 0.212, 8.507], [5.41, 6.357, 7.318], [4.785, 10.001, 10.281], [7.915, 4.364, 0.183], [6.996, 2.603, 7.365], [0.856, 3.413, 6.984], [4.695, 1.736, 6.345], [1.59, 6.683, 4.944], [8.419, 5.251, 2.603], [10.023, 5.756, 10.075], [3.678, 8.126, 8.891], [3.643, 5.82, 2.461], [2.025, 5.789, 0.455], [8.3, 8.486, 7.262], [3.047, 5.125, 6.474], [6.502, 2.197, 10.272], [10.176, 5.837, 6.566], [4.158, 4.039, 0.626], [0.272, 7.829, 0.966], [4.924, 9.948, 7.497], [10.439, 8.597, 5.503], [9.372, 1.557, 7.107], [4.617, 6.498, 4.838], [9.356, 3.656, 8.639], [2.204, 8.484, 6.78], [9.936, 3.353, 1.898], [4.832, 3.507, 8.38], [5.43, 4.209, 5.904], [1.773, 9.953, 8.945], [4.47, 8.276, 2.966], [8.971, 8.913, 9.793], [7.946, 0.213, 1.153], [2.913, 1.214, 0.067], [5.751, 5.734, 9.843], [4.694, 10.15, 4.765], [6.952, 0.419, 6.025], [7.857, 5.888, 8.461], [0.67, 1.781, 9.124], [6.176, 6.365, 2.687], [0.715, 1.686, 3.481]], "Si": [[2.177, 8.492, 8.393], [4.097, 0.466, 0.895], [5.478, 2.998, 6.952], [4.713, 6.7, 3.236], [5.315, 0.245, 6.134], [3.717, 9.519, 3.627], [1.447, 0.648, 10.01], [6.351, 6.589, 8.614], [7.74, 6.684, 2.976], [6.9, 1.443, 1.187], [2.866, 4.796, 1.468], [1.525, 8.262, 5.316], [4.936, 9.133, 8.916], [0.757, 3.242, 2.883], [7.794, 1.188, 7.22], [8.449, 3.916, 1.742], [7.845, 9.115, 8.674], [0.794, 6.702, 10.431], [4.579, 5.578, 6.148], [8.836, 4.951, 9.41], [10.363, 2.579, 7.955]], "Ta": [[1.016, 0.005, 2.775], [5.582, 3.866, 10.046], [1.203, 4.962, 5.827], [9.327, 9.194, 1.163], [9.14, 7.363, 6.012]]}}, "run_times": ["a learned potential's quench at 7 K/ps in LAMMPS, 4 melts to a run, 4 runs (399 to 402 atoms): 4,337 to 4,388 s each on 4 vCPUs (AMD EPYC).", "a learned potential's quench of 6 small cells in LAMMPS (78 atoms): 231 s on 4 vCPUs (AMD EPYC).", "r²SCAN relaxation, 6 runs (77 to 83 atoms): 24 to 78 s each on 16 vCPUs (AMD EPYC, Intel Xeon).", "r²SCAN single point, 6 runs (77 to 83 atoms): 6 to 13 s each on 16 vCPUs (AMD EPYC).", "HSE06 single point, 6 runs (77 to 83 atoms): 30 to 66 s each on 16 vCPUs (AMD EPYC)."]}